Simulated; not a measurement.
{"series": "Local modes of N_i in monoclinic HfO₂, by charge", "what_changes": "the charge", "about": "These values are gathered from the members' own records, and the series may have further members that aren't given here. A pair of members is compared in the methods that have both. The methods disagree on it if two put it in opposite orders, each by more than any stated margin, and it's otherwise too close to tell if one is within that margin. Signs are counted likewise. A percentage is null where the mean size is within the margin. Agreement between methods doesn't show that they're right.", "quantities": [{"quantity": "the harmonic wavenumber of the highest local vibrational mode of the defect's light atoms and their neighbours, in cm⁻¹", "methods_and_checks": ["Plane-wave PAW DFT in VASP, by finite displacements, in cells of 64 to 224 sites. Each method relaxes the defect itself, on one fixed lattice. A mode counts as local only outside the host's phonon bands, so a defect with none may still vibrate faster than one whose mode lies in a gap between them. Another method's value is for the mode that is highest in r²SCAN, though it may not be that method's own highest. It's r²SCAN's value times their ratio, which may be from a smaller cell or fewer k-points. A small v is a vacancy. For modes of heavier atoms, r²SCAN passed a check against 45 measured lines in semiconductors, with none in an oxide. It found no mode for one. Its harmonic values of the rest were 2.0% off on average and 9% at worst, and its changes between defects in one host were 8% off, with the right sign in 269 of the 270 that were over 3%. HSE06 was about 2% off, and PBEsol and RPBE 3 to 4% too low."], "members": [{"member": "-1", "note": "In r²SCAN it lies 8% above the host's phonon bands. The light atom with the largest share is N (52%), which is nearest to O at 1.50 Å and Hf at 2.09 Å. Its form may be metastable in r²SCAN.", "r²SCAN": 886.0, "HSE06": 942.0, "PBEsol": 886.0, "RPBE": 849.0}, {"member": "0", "note": "In r²SCAN it lies 21% above the host's phonon bands. The light atom with the largest share is N (48%), which is nearest to O at 1.40 Å and Hf at 2.19 Å.", "r²SCAN": 996.0, "HSE06": 1078.0, "PBEsol": 1007.0, "RPBE": 967.0}, {"member": "+1", "note": "In r²SCAN it lies 6% above the host's phonon bands. The light atom with the largest share is N (51%), which is nearest to O at 1.46 Å and O at 1.53 Å.", "r²SCAN": 872.0, "HSE06": 945.0, "PBEsol": 865.0, "RPBE": 840.0}, {"member": "+2", "note": "In r²SCAN it lies 33% above the host's phonon bands. The light atom with the largest share is N (63%), which is nearest to O at 1.36 Å and O at 1.38 Å.", "r²SCAN": 1090.0, "HSE06": 1169.0, "PBEsol": 1075.0, "RPBE": 1058.0}, {"member": "+3", "note": "In r²SCAN it lies 54% above the host's phonon bands. The light atom with the largest share is N (58%), which is nearest to O at 1.26 Å and O at 1.28 Å.", "r²SCAN": 1267.0, "HSE06": 1408.0, "PBEsol": 1244.0, "RPBE": 1222.0}], "agreement": {"margin": 10.0, "all methods": {"on_each_member's_sign": {"agree": 5, "disagree": 0}, "on_each_pair's_order": {"agree": 9, "disagree": 0, "too_close_to_tell": 1}}, "HSE06 against r²SCAN": {"on_each_member's_sign": {"agree": 5, "disagree": 0}, "on_each_pair's_order": {"agree": 9, "disagree": 0, "too_close_to_tell": 1}, "mean_difference": 86.2, "mean_absolute_difference_as_percent_of_the_mean_size": 8.4, "mean_absolute_difference_in_changes_between_members_as_percent_of_their_mean_size": 18.0}, "PBEsol against r²SCAN": {"on_each_member's_sign": {"agree": 5, "disagree": 0}, "on_each_pair's_order": {"agree": 10, "disagree": 0}, "mean_difference": -6.8, "mean_absolute_difference_as_percent_of_the_mean_size": 1.1, "mean_absolute_difference_in_changes_between_members_as_percent_of_their_mean_size": 8.4}, "RPBE against r²SCAN": {"on_each_member's_sign": {"agree": 5, "disagree": 0}, "on_each_pair's_order": {"agree": 9, "disagree": 0, "too_close_to_tell": 1}, "mean_difference": -35.0, "mean_absolute_difference_as_percent_of_the_mean_size": 3.4, "mean_absolute_difference_in_changes_between_members_as_percent_of_their_mean_size": 3.7}}}]}